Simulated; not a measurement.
{"formula": "BaSbF7", "space_group": "P-1", "property": "Bader charges", "method": {"name": "r²SCAN, with Bader's analysis of the density", "program": "our DFT code", "known_error": "In our tests on over 100 crystals, our DFT code's and VASP's mean charges of an element differed by 0.01 e in the median, and by about 0.3 e at most, in perchlorates, where our DFT code's match a calculation with all the electrons."}, "notes": ["Sites are numbered by element in the order of the structure's list, and are given only where an element's atoms differ by 0.05 e or more.", "A Bader charge is not an oxidation state: in a salt it's usually smaller, and in an alloy it also counts how the atoms share the space.", "Our own script averages the atoms' charges, and gives any maximum of the density on a bond between two like atoms of a non-metal or metalloid to those atoms.", "The values leave out spin–orbit coupling.", "The remaining notes are on the crystal's structure and ground state.", "The gap of a halide in r²SCAN is typically 25 to 35% too narrow, by our tests."], "structure": {"cell": {"a": 4.814, "b": 7.635, "c": 7.823, "alpha": 107.24, "beta": 102.82, "gamma": 90.29}, "sites": [["Ba", "2i", 0.1641, 0.3441, 0.2804], ["Sb", "2i", 0.3541, 0.1822, 0.7834], ["F", "2i", 0.0667, 0.0553, 0.8434], ["F", "2i", 0.1143, 0.1814, 0.5569], ["F", "2i", 0.2111, 0.4054, 0.9062], ["F", "2i", 0.2892, 0.5657, 0.6055], ["F", "2i", 0.3516, 0.6897, 0.2654], ["F", "2i", 0.4107, 0.8027, 0.9815], ["F", "2i", 0.4892, 0.9537, 0.6758]], "relaxed_in": "r²SCAN", "starting_structure": "a guess, made by putting other elements into another crystal's structure, and relaxing or resizing it with learned potentials"}, "values": {"mean_charges_e": {"Ba": 1.77, "Sb": 3.41, "F": -0.74}, "charges_of_unlike_sites_e": {"F1": -0.73, "F2": -0.72, "F3": -0.73, "F4": -0.83, "F5": -0.72, "F6": -0.73, "F7": -0.72}, "mean_basin_volumes_Å3": {"Ba": 24.4, "Sb": 8.1, "F": 14.4}}, "ground_state": {"method": "r²SCAN", "program": "our DFT code", "energy_above_hull_meV_per_atom": 0, "magnetic_order": "none"}, "run_times": {"this_property": ["Our DFT code, r²SCAN single point with Bader charges (18 atoms, 144 k-points): 14 s on 16 vCPUs (AMD EPYC)."]}}